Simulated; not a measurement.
{"material": "Fm-3m Xe(111) on R-3m YOF(0001)", "family": "junctions of semiconductors and insulators", "design": {"substrate": "YOF", "film": "Xe", "fit": 1}, "method": "One abrupt interface between two stoichiometric slabs in vacuum, at 0 K, with the film strained to the substrate. Indices are on the axes of each space group's standard setting. Each crystal was relaxed beforehand in r²SCAN+rVV10 in VASP. The learned potential PET-MAD ranked its faces and endings, and with D3 chose the arrangement, and but for magnetic metals and some other magnets set the film's thinning and inner displacements and each slab's far face, which DFT holds as they are. r²SCAN+rVV10 in our DFT code (PAW, 480 eV, dipole correction) relaxed up to 6 Å on each side of the interface, and the same atoms of each slab alone, for up to three pairs of endings. The values are those of the pair with the highest work of separation less the cost of its two cuts, which is the potential's less what the bare slabs gain in DFT. Band edges are those of the unstrained bulk crystals in HSE06, plus any spin–orbit shift from r²SCAN in VASP, lined up by the atoms' potentials in each slab's middle, and followed to the interface along any field there.", "check_against_measurements": {"summary": "The valence offsets were compared with published measurements on 103 pairs, whatever face was measured, and the conduction offsets on 40, many of them derived from measured gaps. They were 0.91 and 0.93 eV off (root mean square). Half of the valence offsets were within 0.38 eV, but 19 missed by over 1 eV, and the worst by 3.9 eV. Sorted afterwards, those with a face that is said to be made neutral by a partly filled plane, or with a warning of a field, did no better than predicting no change, and those with a gap of over 6 eV were about 1.2 eV off. The work and the dipole are unchecked. About a fifth of the library was added after this comparison: most of its magnets, ordered alloys and semimetals, every crystal of over 24 atoms, and those with Pr, Nd or a noble gas.", "properties": {"valence offset": {"bar": "missed, with a mean error in a change of 0.92 eV, against a bar of 0.35 and 1.76 for predicting no change", "least_change_taken_as_resolved": "0.95 eV"}, "conduction offset": {"bar": "missed, with a mean error in a change of 0.70 eV, against a bar of 0.35 and 1.42 for predicting no change", "least_change_taken_as_resolved": "0.95 eV"}}}, "known_limit": "Our DFT code often warns that a k-mesh, which is shifted off Γ, lacks the crystal's symmetry. For 107 bulk crystals with that warning, the HSE06 gaps were within 0.1 eV of VASP's. Its effect on the slabs is untested.", "warnings": ["Nothing tests how far the two crystals would react in time, or whether this interface could be grown. Other faces, endings or oxygen contents can give very different values."], "substrate": {"formula": "YOF", "space_group": "R-3m", "lattice_lengths_A": [3.786, 3.786, 18.832], "face": "(0001)", "cells_in_the_ending": 1, "outer_planes_before_relaxing": "F, Y at 1.0 Å, O at 1.6 Å", "on_the_relaxed_bare_face": "each element's outermost atom lies at a depth of 0.0 Å for F, 1.1 Å for Y and 1.6 Å for O", "hse06_gap_eV": 6.66, "r2scan_rvv10_gap_without_spin_orbit_coupling_eV": 5.47, "spin_orbit_coupling_included": true, "bare_ionisation_energy_eV": 7.53, "bare_electron_affinity_eV": 0.87}, "film": {"formula": "Xe", "space_group": "Fm-3m", "lattice_lengths_A": [6.121, 6.121, 6.121], "face": "(111)", "cells_in_the_ending": 1, "outer_planes_before_relaxing": "Xe, Xe at 3.5 Å", "note": "The lattice lengths are the unstrained crystal's, and the bare levels the strained film's.", "hse06_gap_eV": 6.97, "r2scan_rvv10_gap_without_spin_orbit_coupling_eV": 6.83, "spin_orbit_coupling_included": true, "bare_ionisation_energy_eV": 7.96, "bare_electron_affinity_eV": 0.99}, "fit": "3 cells of Xe(111) on 4 of YOF(0001), with [11-2] along [1-210], in 49.7 Å² and 90 atoms; the film is strained by +1.0% and +1.0% in the plane and −0.3% along its normal", "values": {"valence_offset_eV": -0.49, "conduction_offset_eV": -0.18, "work_of_separation_J_per_m2": 0.16, "shortest_distance_across_A": 3.33, "interface_dipole_eV": -0.07, "alignment": "staggered (type II), with the lower conduction edge in Xe and the higher valence edge in YOF"}, "standard_errors": {}, "definitions": {"valence_offset_eV": "The film's valence edge less the substrate's.", "conduction_offset_eV": "The film's conduction edge less the substrate's.", "work_of_separation_J_per_m2": "The energy to part the interface into two relaxed slabs, with the film still strained.", "shortest_distance_across_A": "The shortest distance between an atom of the substrate and one of the film.", "interface_dipole_eV": "How far joining raises the film's levels against the substrate's, from where a common vacuum level puts them."}, "search": ["the learned potential PET-MAD, with D3's dispersion, relaxed 32 placings, and has a work of separation of 0.15 J/m² for this one", "YOF ends, before relaxing and in one cell of its face, in F, Y at 1.0 Å, O at 1.6 Å"], "other_endings": [], "bonding": "shortest distance across 3.33 Å (Xe–F, the film's atom first); contacts within 1.17 times their covalent radii and 0.7 Å of both atoms' shortest: none", "structure": {"cell_A": [[7.572, 0.0, 0.0], [-3.786, 6.558, 0.0], [0.0, 0.0, 51.84]], "symbols": "F Y O O Y F F Y O O Y F F Y O O Y F F Y O O Y F F Y O O Y F F Y O O Y F F Y O O Y F F Y O O Y F F Y O O Y F F Y O O Y F F Y O O Y F F Y O O Y F Xe Xe Xe Xe Xe Xe Xe Xe Xe Xe Xe Xe Xe Xe Xe Xe Xe Xe", "substrate_atoms": 72, "positions_from_the_learned_potential_A": [[1.9, 1.1, 6.62], [0.0, 2.19, 7.68], [0.0, 0.0, 8.25], [0.0, 2.19, 9.93], [5.68, 3.28, 10.5], [1.89, 1.09, 11.56], [1.89, 3.28, 12.91], [1.89, 1.09, 13.96], [0.0, 2.19, 14.51], [1.89, 1.09, 16.23], [0.0, 2.19, 16.79], [0.0, 0.0, 17.83], [-0.0, 2.19, 19.23], [5.68, 3.28, 20.26], [1.89, 1.09, 20.83], [1.89, 3.28, 22.52], [1.89, 1.09, 23.08], [-0.0, 2.18, 24.17], [0.0, 4.38, 6.62], [-1.89, 5.46, 7.68], [-1.89, 3.28, 8.25], [-1.89, 5.47, 9.93], [7.57, 0.0, 10.5], [0.0, 4.37, 11.56], [-0.0, 6.56, 12.91], [0.0, 4.37, 13.96], [-1.89, 5.46, 14.51], [-0.0, 4.37, 16.23], [-1.89, 5.46, 16.79], [-1.89, 3.28, 17.83], [-1.89, 5.47, 19.23], [7.57, 0.0, 20.26], [-0.0, 4.37, 20.83], [-0.0, 6.56, 22.52], [-0.0, 4.37, 23.08], [-1.9, 5.47, 24.17], [5.68, 1.1, 6.62], [3.79, 2.19, 7.68], [3.79, 0.0, 8.25], [3.79, 2.19, 9.93], [1.89, 3.28, 10.5], [5.68, 1.09, 11.56], [5.68, 3.28, 12.91], [5.68, 1.09, 13.96], [3.79, 2.19, 14.51], [5.68, 1.09, 16.23], [3.79, 2.19, 16.79], [3.79, 0.0, 17.83], [3.79, 2.19, 19.23], [1.89, 3.28, 20.26], [5.68, 1.09, 20.83], [-1.89, 3.28, 22.52], [5.68, 1.09, 23.07], [3.78, 2.19, 24.15], [3.79, 4.38, 6.62], [1.89, 5.46, 7.68], [1.89, 3.28, 8.25], [1.89, 5.47, 9.93], [3.79, 0.0, 10.5], [3.79, 4.37, 11.56], [3.79, 6.56, 12.91], [3.79, 4.37, 13.96], [1.89, 5.46, 14.51], [3.79, 4.37, 16.23], [1.89, 5.46, 16.79], [1.89, 3.28, 17.83], [1.89, 5.47, 19.23], [3.78, 0.0, 20.26], [3.79, 4.37, 20.83], [-0.0, 0.0, 22.52], [3.78, 4.37, 23.07], [1.89, 5.47, 24.17], [1.33, 2.25, 45.22], [2.58, 0.08, 41.62], [0.08, 4.45, 38.03], [1.34, 2.26, 34.5], [2.53, 0.06, 30.91], [3.83, 2.18, 27.46], [-2.46, 4.43, 45.22], [-1.2, 2.27, 41.62], [0.08, 0.08, 38.03], [-2.45, 4.45, 34.5], [-1.22, 2.25, 30.93], [0.04, 4.37, 27.29], [5.12, 0.06, 45.22], [2.58, 4.45, 41.62], [3.86, 2.26, 38.03], [5.12, 0.08, 34.5], [2.55, 4.46, 30.9], [-3.75, 6.54, 27.13]], "relaxed_positions_A": [[1.9, 1.1, 6.62], [0.0, 2.19, 7.68], [0.0, 0.0, 8.25], [0.0, 2.19, 9.93], [5.68, 3.28, 10.5], [1.89, 1.09, 11.56], [1.89, 3.28, 12.91], [1.89, 1.09, 13.96], [0.0, 2.19, 14.51], [1.89, 1.09, 16.23], [0.0, 2.19, 16.79], [0.0, 0.0, 17.83], [-0.0, 2.19, 19.2], [5.68, 3.28, 20.25], [1.89, 1.09, 20.81], [1.89, 3.28, 22.5], [1.89, 1.09, 23.06], [-0.0, 2.18, 24.13], [0.0, 4.38, 6.62], [-1.89, 5.46, 7.68], [-1.89, 3.28, 8.25], [-1.89, 5.47, 9.93], [7.57, 0.0, 10.5], [0.0, 4.37, 11.56], [0.0, 6.56, 12.91], [0.0, 4.37, 13.96], [-1.89, 5.46, 14.51], [0.0, 4.37, 16.23], [-1.89, 5.46, 16.79], [-1.89, 3.28, 17.83], [-1.89, 5.47, 19.2], [7.57, 0.0, 20.25], [-0.0, 4.37, 20.81], [0.0, 6.56, 22.5], [-0.0, 4.37, 23.07], [-1.9, 5.47, 24.13], [5.68, 1.1, 6.62], [3.79, 2.19, 7.68], [3.79, 0.0, 8.25], [3.79, 2.19, 9.93], [1.89, 3.28, 10.5], [5.68, 1.09, 11.56], [5.68, 3.28, 12.91], [5.68, 1.09, 13.96], [3.79, 2.19, 14.51], [5.68, 1.09, 16.23], [3.79, 2.19, 16.79], [3.79, 0.0, 17.83], [3.79, 2.19, 19.2], [1.89, 3.28, 20.25], [5.68, 1.09, 20.81], [-1.89, 3.28, 22.5], [5.68, 1.09, 23.06], [3.79, 2.19, 24.11], [3.79, 4.38, 6.62], [1.89, 5.46, 7.68], [1.89, 3.28, 8.25], [1.89, 5.47, 9.93], [3.79, 0.0, 10.5], [3.79, 4.37, 11.56], [3.79, 6.56, 12.91], [3.79, 4.37, 13.96], [1.89, 5.46, 14.51], [3.79, 4.37, 16.23], [1.89, 5.46, 16.79], [1.89, 3.28, 17.83], [1.89, 5.47, 19.2], [3.79, -0.0, 20.25], [3.79, 4.37, 20.81], [0.0, 0.0, 22.5], [3.79, 4.37, 23.06], [1.9, 5.47, 24.13], [1.3, 2.24, 45.09], [2.55, 0.07, 41.48], [0.05, 4.44, 37.89], [1.31, 2.25, 34.37], [2.54, 0.03, 30.83], [3.83, 2.2, 27.44], [-2.49, 4.42, 45.09], [-1.24, 2.26, 41.48], [0.05, 0.07, 37.89], [-2.48, 4.44, 34.37], [-1.2, 2.24, 30.84], [0.03, 4.38, 27.11], [5.08, 0.05, 45.09], [2.55, 4.44, 41.48], [3.83, 2.25, 37.89], [5.09, 0.07, 34.37], [2.55, 4.46, 30.82], [-3.75, 6.56, 27.08]], "largest_force_eV_per_A": 0.026}, "run_times": ["structure search with the learned potential PET-MAD and D3 (90 atoms): 244 s on 16 vCPUs (AMD EPYC).", "r²SCAN+rVV10 potentials and edges of a bulk crystal in our DFT code, 2 runs (1 to 6 atoms): 4 to 11 s each on 16 vCPUs (AMD EPYC).", "HSE06 band edges of a bulk crystal in our DFT code, 2 runs (1 to 6 atoms): 6 to 9 s each on 16 vCPUs (AMD EPYC).", "r²SCAN+rVV10 relaxation of a slab in our DFT code, 3 runs (18 to 90 atoms): 42 to 283 s each on 16 vCPUs (AMD EPYC, Intel Xeon).", "r²SCAN+rVV10 single point of a slab in our DFT code, 3 runs (18 to 90 atoms): 11 to 120 s each on 16 vCPUs (AMD EPYC)."]}